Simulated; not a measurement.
{"material": "P6₃/mmc Ru(0001) on Pnnm InS(010)", "family": "metals on semiconductors and insulators", "design": {"substrate": "InS", "film": "Ru", "fit": 1}, "method": "One abrupt interface between two stoichiometric slabs in vacuum, at 0 K, with the film strained to the substrate. Indices are on the axes of each space group's standard setting. Each crystal was relaxed beforehand in r²SCAN+rVV10 in VASP. The learned potential PET-MAD ranked its faces and endings, and with D3 chose the arrangement, and but for magnetic metals and some other magnets set the film's thinning and inner displacements and each slab's far face, which DFT holds as they are. r²SCAN+rVV10 in our DFT code (PAW, 480 eV, dipole correction) relaxed up to 6 Å on each side of the interface, and the same atoms of each slab alone, for up to three pairs of endings. The values are those of the pair with the highest work of separation less the cost of its two cuts, which is the potential's less what the bare slabs gain in DFT. Band edges are those of the unstrained bulk crystals in HSE06, plus any spin–orbit shift from r²SCAN in VASP, lined up by the atoms' potentials in each slab's middle, and followed to the interface along any field there.", "check_against_measurements": {"summary": "The barriers were compared with published measurements on 249 pairs, whatever face was measured and with a pair's two barriers related by its measured gap, and were 0.45 eV off for electrons and 0.53 for holes (root mean square), with the largest misses on wide gaps. Their differences between two substrates under one metal beat predicting none, though for electrons only narrowly without the gaps of over 5 eV, but those between two metals on one substrate didn't: they were 0.44 eV off against 0.38, though 70% of those measured at 0.2 eV or more had the right sign. The works were compared with those of 62 pairs, mostly from liquid drops on ceramics or glass and then raised by 28% (the median by which the solid metals' calculated surface energies exceed their liquids' measured surface tensions), and were 0.76 J/m² too high on average, most of all on nitrides, SiC and diamond, and their differences were worse than predicting none (1.04 against 0.54 J/m²). The dipole is unchecked. Where two metals' barriers were calculated to differ by 0.65 eV or more, the measured difference was typically a third of that, so a ranking of metals is the calculation's, and may not hold in real contacts. The 25 electron barriers that were calculated at 0.6 eV or less, with 1.5 eV or more for holes, were 0.5 eV too low on average. About a fifth of the library was added after this comparison: most of its magnets, ordered alloys and semimetals, every crystal of over 24 atoms, and those with Pr, Nd or a noble gas. Eleven electron barriers with those metals, seven of them Cr's, were then 0.77 eV off, or 0.43 without Cr on BN, which was 2.2 eV too low. Three more were stopped unfinished.", "properties": {"electron barrier": {"bar": "missed, with an error in a change of substrate of 0.63 eV, against a bar of 0.40 and 1.31 for predicting no change", "least_change_taken_as_resolved": "0.65 eV"}, "hole barrier": {"bar": "missed, with an error in a change of substrate of 0.80 eV, against a bar of 0.40 and 1.71 for predicting no change", "least_change_taken_as_resolved": "0.8 eV"}}, "failed": {"a barrier's change between two metals on one substrate": "an error of 0.44 eV, against a bar of 0.40 and 0.38 for predicting no change", "work of separation": "an error in a change of 1.04 J/m², against a bar of 0.45 and 0.54 for predicting no change"}}, "known_limit": "Against measurements of liquid metals on crystals with a gap, this method's works of separation did worse than predicting no change. They are those of ideal, clean faces, and can be many times the measured ones, above all on diamond, SiC and nitrides.", "warnings": ["Nothing tests how far the two crystals would react in time, or whether this interface could be grown. Other faces, endings or oxygen contents can give very different values."], "substrate": {"formula": "InS", "space_group": "Pnnm", "lattice_lengths_A": [4.488, 10.7, 3.954], "face": "(010)", "cells_in_the_ending": 1, "outer_planes_before_relaxing": "S, In at 0.4 Å, In at 2.9 Å", "on_the_relaxed_bare_face": "each element's outermost atom lies at a depth of 0.0 Å for S and 1.0 Å for In", "hse06_gap_eV": 1.89, "r2scan_rvv10_gap_without_spin_orbit_coupling_eV": 1.48, "spin_orbit_coupling_included": true, "bare_ionisation_energy_eV": 6.91, "bare_electron_affinity_eV": 5.02}, "film": {"formula": "Ru", "space_group": "P6_3/mmc", "lattice_lengths_A": [2.699, 2.699, 4.267], "face": "(0001)", "cells_in_the_ending": 1, "outer_planes_before_relaxing": "Ru, Ru at 2.1 Å", "note": "The lattice lengths are the unstrained crystal's, and the bare levels the strained film's.", "bare_work_function_eV": 5.26}, "fit": "6 cells of Ru(0001) on 2 of InS(010), with [1-100] along [100], in 35.5 Å² and 76 atoms; the film is strained by −2.3% and −4.0% in the plane and +1.6% along its normal", "values": {"electron_barrier_eV": 0.36, "hole_barrier_eV": 1.53, "work_of_separation_J_per_m2": 2.71, "shortest_distance_across_A": 2.31, "interface_dipole_eV": -0.11}, "standard_errors": {}, "definitions": {"electron_barrier_eV": "The substrate's conduction edge less the Fermi level.", "hole_barrier_eV": "The Fermi level less the substrate's valence edge.", "work_of_separation_J_per_m2": "The energy to part the interface into two relaxed slabs, with the film still strained.", "shortest_distance_across_A": "The shortest distance between an atom of the substrate and one of the film.", "interface_dipole_eV": "How far joining raises the film's levels against the substrate's, from where a common vacuum level puts them."}, "search": ["the learned potential PET-MAD, with D3's dispersion, relaxed 32 placings, and has a work of separation of 2.71 J/m² for this one", "InS ends, before relaxing and in one cell of its face, in S, In at 0.4 Å, In at 2.9 Å", "Ru ends, before relaxing and in one cell of its face, in Ru, Ru at 2.1 Å"], "other_endings": [], "bonding": "shortest distance across 2.31 Å (Ru–S, the film's atom first); contacts within 1.17 times their covalent radii and 0.7 Å of both atoms' shortest: Ru–S 16.9 per nm² at 2.31–2.44 Å, Ru–In 11.3 per nm² at 2.68–2.78 Å", "structure": {"cell_A": [[0.0, 4.488, 0.0], [-7.909, 0.0, 0.0], [0.0, 0.0, 51.2]], "symbols": "S In In S S In In S S In In S S In In S S In In S S In In S S In In S S In In S S In In S S In In S Ru Ru Ru Ru Ru Ru Ru Ru Ru Ru Ru Ru Ru Ru Ru Ru Ru Ru Ru Ru Ru Ru Ru Ru Ru Ru Ru Ru Ru Ru Ru Ru Ru Ru Ru Ru", "substrate_atoms": 40, "positions_from_the_learned_potential_A": [[-1.99, 1.84, 6.6], [-3.97, 0.79, 7.58], [-3.95, 3.92, 10.01], [-1.98, 2.33, 10.34], [-3.95, 0.08, 12.44], [-1.98, 1.68, 12.8], [-1.98, 2.8, 15.35], [-3.95, 4.4, 15.71], [-1.98, 2.16, 17.79], [-3.95, 0.56, 18.15], [-3.95, 3.93, 20.7], [-1.98, 2.33, 21.06], [-3.95, 0.08, 23.14], [-1.98, 1.68, 23.5], [-1.98, 2.8, 26.05], [-3.95, 4.4, 26.41], [-1.98, 2.17, 28.52], [-3.96, 0.56, 28.83], [-3.92, 4.27, 31.5], [-2.09, 1.94, 32.02], [-5.95, 1.84, 6.6], [-0.02, 0.79, 7.58], [-7.91, 3.92, 10.01], [-5.93, 2.33, 10.34], [0.0, 0.08, 12.44], [-5.93, 1.68, 12.8], [-5.93, 2.8, 15.35], [0.0, 4.4, 15.71], [-5.93, 2.16, 17.79], [0.0, 0.56, 18.15], [0.0, 3.93, 20.7], [-5.93, 2.33, 21.06], [0.0, 0.08, 23.14], [-5.93, 1.68, 23.5], [-5.93, 2.8, 26.05], [0.0, 4.4, 26.41], [-5.92, 2.19, 28.52], [-7.9, 0.58, 28.82], [-0.05, 4.43, 31.51], [-6.03, 2.43, 32.06], [-7.35, 0.34, 44.6], [-0.76, 1.08, 42.51], [-7.35, 0.34, 40.33], [-0.76, 1.07, 38.19], [-7.36, 0.33, 35.99], [-0.78, 1.08, 33.9], [-2.08, 0.34, 44.6], [-3.4, 1.08, 42.51], [-2.08, 0.34, 40.33], [-3.4, 1.08, 38.19], [-2.08, 0.35, 36.01], [-3.38, 1.08, 33.89], [-0.76, 2.58, 44.6], [-2.08, 3.32, 42.51], [-0.76, 2.58, 40.33], [-2.08, 3.32, 38.18], [-0.76, 2.59, 36.01], [-2.08, 3.32, 33.92], [-4.72, 0.34, 44.6], [-6.04, 1.08, 42.51], [-4.72, 0.34, 40.33], [-6.04, 1.07, 38.19], [-4.72, 0.33, 36.0], [-6.04, 1.05, 33.91], [-3.4, 2.58, 44.6], [-4.72, 3.32, 42.51], [-3.4, 2.58, 40.33], [-4.72, 3.32, 38.18], [-3.4, 2.59, 36.0], [-4.73, 3.3, 33.89], [-6.03, 2.58, 44.6], [-7.35, 3.32, 42.51], [-6.04, 2.58, 40.33], [-7.35, 3.32, 38.18], [-6.04, 2.56, 36.03], [-7.35, 3.29, 33.89]], "relaxed_positions_A": [[-1.99, 1.84, 6.6], [-3.97, 0.79, 7.58], [-3.95, 3.92, 10.01], [-1.98, 2.33, 10.34], [-3.95, 0.08, 12.44], [-1.98, 1.68, 12.8], [-1.98, 2.8, 15.35], [-3.95, 4.4, 15.71], [-1.98, 2.16, 17.79], [-3.95, 0.56, 18.15], [-3.95, 3.93, 20.7], [-1.98, 2.33, 21.06], [-3.95, 0.08, 23.14], [-1.98, 1.68, 23.5], [-1.98, 2.8, 26.05], [-3.95, 4.4, 26.41], [-1.99, 2.18, 28.5], [-3.96, 0.55, 28.84], [-3.92, 4.28, 31.51], [-2.08, 1.9, 32.03], [-5.95, 1.84, 6.6], [-0.02, 0.79, 7.58], [-7.91, 3.92, 10.01], [-5.93, 2.33, 10.34], [0.0, 0.08, 12.44], [-5.93, 1.68, 12.8], [-5.93, 2.8, 15.35], [0.0, 4.4, 15.71], [-5.93, 2.16, 17.79], [0.0, 0.56, 18.15], [0.0, 3.93, 20.7], [-5.93, 2.33, 21.06], [0.0, 0.08, 23.14], [-5.93, 1.68, 23.5], [-5.93, 2.8, 26.05], [0.0, 4.4, 26.41], [-5.93, 2.18, 28.5], [-7.91, 0.57, 28.83], [-0.05, 4.41, 31.52], [-6.02, 2.4, 32.04], [-7.35, 0.32, 44.64], [-0.76, 1.05, 42.55], [-7.35, 0.31, 40.38], [-0.76, 1.07, 38.2], [-7.35, 0.31, 36.02], [-0.78, 1.07, 33.93], [-2.08, 0.32, 44.64], [-3.4, 1.05, 42.55], [-2.08, 0.31, 40.38], [-3.4, 1.07, 38.2], [-2.08, 0.32, 36.04], [-3.38, 1.07, 33.93], [-0.76, 2.56, 44.64], [-2.08, 3.29, 42.55], [-0.76, 2.56, 40.38], [-2.08, 3.31, 38.18], [-0.76, 2.57, 36.02], [-2.08, 3.3, 33.91], [-4.72, 0.32, 44.64], [-6.04, 1.05, 42.55], [-4.72, 0.31, 40.38], [-6.04, 1.06, 38.21], [-4.72, 0.31, 36.01], [-6.04, 1.03, 33.9], [-3.4, 2.56, 44.64], [-4.72, 3.29, 42.55], [-3.4, 2.56, 40.38], [-4.72, 3.31, 38.17], [-3.4, 2.57, 36.01], [-4.73, 3.29, 33.87], [-6.04, 2.56, 44.64], [-7.35, 3.29, 42.55], [-6.04, 2.56, 40.38], [-7.36, 3.31, 38.18], [-6.04, 2.55, 36.05], [-7.34, 3.29, 33.87]], "largest_force_eV_per_A": 0.019}, "run_times": ["structure search with the learned potential PET-MAD and D3 (76 atoms): 141 s on 16 vCPUs (Intel Xeon).", "r²SCAN+rVV10 potentials and edges of a bulk crystal in our DFT code (8 atoms): 10 s on 16 vCPUs (Intel Xeon).", "HSE06 band edges of a bulk crystal in our DFT code (8 atoms): 8 s on 16 vCPUs (AMD EPYC).", "r²SCAN+rVV10 relaxation of a slab in our DFT code, 3 runs (36 to 76 atoms): 40 to 141 s each on 16 vCPUs (AMD EPYC).", "r²SCAN+rVV10 single point of a slab in our DFT code, 3 runs (36 to 76 atoms): 30 to 138 s each on 16 vCPUs (AMD EPYC)."]}